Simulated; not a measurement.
{"formula": "La2AuAl7", "space_group": "P4mm", "property": "orbital make-up of the electronic states", "method": {"name": "r²SCAN, with Löwdin's projections of the states", "program": "our DFT code", "known_error": "In our tests on 61 crystals, our DFT code and VASP agreed within 0.05 eV on a centre and 1 point on a share nine times in ten, but another choice of orbitals often changes a share by 10 to 60% of itself, and typically moves a centre by 0.1 eV, or by 0.3 for an early metal's d and 0.7 for a metal's p."}, "notes": ["Our DFT code projects the states on free atoms' orbitals, made orthogonal by Löwdin's method, and our own script averages over energy, so counts and shares are approximate.", "A shell's centre is the mean energy of the middle 80% of its filled states, over all its element's atoms, and its marks are the means around their 10% and 90% points. Its count includes its share of the bonds, so a formally empty shell has one too.", "Energies are from the Fermi level, and states are counted down to −12 eV, or −17 for La 5d and Al 3p. A shell may have gaps between its marks, so its centre is a mean and needn't be a level. Weight in a distant band can pull a mark far out, and the centre too.", "Densities of states are of both spins, and are converged to about 5%, except beside narrow peaks and in dips. Those at the Fermi level are averaged over about 0.1 eV, so beside a steep edge they take in its tail.", "The rest of the states lies in shells that aren't named, such as most elements' outer s, or in no orbital, as between the atoms. Most metals' empty p shells aren't projected on, so their neighbours' counts and shares take in part of that weight.", "The d shell of La is wide enough to take in part of the neighbours' states, so its weight in the filled states and at the Fermi level can be too high.", "The f shell of La is empty in the free atom, so its count is mixed in from other states, and its weight in the filled states and at the Fermi level depends much on the projection.", "These states are calculated without spin–orbit coupling, which would split Au 5d."], "values": {"filled_shells": {"La 5d": {"electrons_per_atom": 2.3, "centre_eV": -2.5, "lower_mark_eV": -6.5, "upper_mark_eV": -0.6}, "La 4f": {"electrons_per_atom": 0.2, "centre_eV": -1.63, "lower_mark_eV": -4.9, "upper_mark_eV": -0.2}, "Au 5d": {"electrons_per_atom": 9.5, "centre_eV": -5.94, "lower_mark_eV": -6.8, "upper_mark_eV": -4.7}, "Al 3p": {"electrons_per_atom": 2.2, "centre_eV": -3.41, "lower_mark_eV": -7.3, "upper_mark_eV": -1.0}}, "states_at_the_fermi_level_per_eV_per_atom": 0.24, "mean_states_per_eV_per_atom_in_ranges_from_the_fermi_level": {"−1.5 to 0 eV": 0.33, "−0.3 to 0 eV": 0.28, "0 to 0.3 eV": 0.38, "0 to 1.5 eV": 0.59}, "shares_at_the_fermi_level_percent": {"Al 3p": 46, "La 5d": 29, "La 4f": 7, "Au 5d": 1, "the rest": 17}, "states_at_the_fermi_level_per_eV_per_atom_of_its_element": {"La 5d": 0.35, "La 4f": 0.086, "Au 5d": 0.032, "Al 3p": 0.16}}, "structure": {"cell": {"a": 4.366, "c": 11.027}, "sites": [["La", "1a", 0, 0, 0], ["La", "1b", 0.5, 0.5, 0.4948], ["Au", "1a", 0, 0, 0.6231], ["Al", "1a", 0, 0, 0.396], ["Al", "1b", 0.5, 0.5, 0.1187], ["Al", "1b", 0.5, 0.5, 0.8874], ["Al", "2c", 0.5, 0, 0.2543], ["Al", "2c", 0.5, 0, 0.7467]], "relaxed_in": "r²SCAN", "starting_structure": "a guess, made by putting other elements into another crystal's structure, and relaxing or resizing it with learned potentials"}, "ground_state": {"method": "r²SCAN", "program": "our DFT code", "energy_above_hull_meV_per_atom": 0, "magnetic_order": "none"}, "notes_on_the_results": {"notes": ["Within 1.5 eV of the Fermi level the density of states, per eV and atom and averaged over about 0.1 eV, is highest (0.92) at the upper end of that range. Within 1.5 eV of the Fermi level it is lowest (0.20) at −0.05 eV."]}, "run_times": {"this_property": ["Our DFT code, r²SCAN single point with density of states (10 atoms, 256 k-points, 1,350-point k-mesh for the density of states): 20 s on 16 vCPUs (AMD EPYC)."]}}